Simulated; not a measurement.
{"material": "P2₁/c LaTaO₄(001) on Fm-3m MnS(100)", "family": "junctions of semiconductors and insulators", "design": {"substrate": "MnS", "film": "LaTaO4", "fit": 1}, "method": "One abrupt interface between two stoichiometric slabs in vacuum, at 0 K, with the film strained to the substrate. Indices are on the axes of each space group's standard setting. Each crystal was relaxed beforehand in r²SCAN+rVV10 in VASP. The learned potential PET-MAD ranked its faces and endings, and with D3 chose the arrangement, and but for magnetic metals and some other magnets set the film's thinning and inner displacements and each slab's far face, which DFT holds as they are. r²SCAN+rVV10 in our DFT code (PAW, 480 eV, dipole correction) relaxed up to 6 Å on each side of the interface, and the same atoms of each slab alone, for up to three pairs of endings. The values are those of the pair with the highest work of separation less the cost of its two cuts, which is the potential's less what the bare slabs gain in DFT. Band edges are those of the unstrained bulk crystals in HSE06, plus any spin–orbit shift from r²SCAN in VASP, lined up by the atoms' potentials in each slab's middle, and followed to the interface along any field there.", "check_against_measurements": {"summary": "The valence offsets were compared with published measurements on 103 pairs, whatever face was measured, and the conduction offsets on 40, many of them derived from measured gaps. They were 0.91 and 0.93 eV off (root mean square). Half of the valence offsets were within 0.38 eV, but 19 missed by over 1 eV, and the worst by 3.9 eV. Sorted afterwards, those with a face that is said to be made neutral by a partly filled plane, or with a warning of a field, did no better than predicting no change, and those with a gap of over 6 eV were about 1.2 eV off. The work and the dipole are unchecked. About a fifth of the library was added after this comparison: most of its magnets, ordered alloys and semimetals, every crystal of over 24 atoms, and those with Pr, Nd or a noble gas.", "properties": {"valence offset": {"bar": "missed, with a mean error in a change of 0.92 eV, against a bar of 0.35 and 1.76 for predicting no change", "least_change_taken_as_resolved": "0.95 eV"}, "conduction offset": {"bar": "missed, with a mean error in a change of 0.70 eV, against a bar of 0.35 and 1.42 for predicting no change", "least_change_taken_as_resolved": "0.95 eV"}}}, "known_limit": "Our DFT code often warns that a k-mesh, which is shifted off Γ, lacks the crystal's symmetry. For 107 bulk crystals with that warning, the HSE06 gaps were within 0.1 eV of VASP's. Its effect on the slabs is untested.", "warnings": ["HSE06 can miss a magnet's gap by over 1 eV. It makes those of iron(III)'s and chromium(III)'s oxides too wide, and those of manganese(II)'s compounds too narrow.", "Nothing tests how far the two crystals would react in time, or whether this interface could be grown. Other faces, endings or oxygen contents can give very different values."], "caution": "Some of these results are doubtful; see the notes after them.", "substrate": {"formula": "MnS", "space_group": "Fm-3m", "lattice_lengths_A": [5.145, 5.145, 5.145], "face": "(100)", "cells_in_the_ending": 1, "outer_planes_before_relaxing": "Mn₂S₂, Mn₂S₂ at 2.6 Å", "on_the_relaxed_bare_face": "each element's outermost atom lies at a depth of 0.0 Å for S and 0.2 Å for Mn", "space_group_note": "The group is that without the spins. The cell was relaxed in a magnetic order of lower symmetry.", "hse06_gap_eV": 2.82, "r2scan_rvv10_gap_without_spin_orbit_coupling_eV": 1.64, "spin_orbit_coupling_included": false, "bare_ionisation_energy_eV": 5.33, "bare_electron_affinity_eV": 2.51}, "film": {"formula": "LaTaO4", "space_group": "P2_1/c", "lattice_lengths_A": [7.617, 5.561, 7.799], "face": "(001)", "cells_in_the_ending": 1, "outer_planes_before_relaxing": "O, La at 0.3 Å, O₂ at 0.8 Å, TaO at 1.2 Å", "on_the_relaxed_bare_face": "each element's outermost atom lies at a depth of 0.0 Å for O, 0.3 Å for La and 1.4 Å for Ta", "note": "The lattice lengths are the unstrained crystal's, and the bare levels the strained film's.", "hse06_gap_eV": 5.0, "r2scan_rvv10_gap_without_spin_orbit_coupling_eV": 3.98, "spin_orbit_coupling_included": true, "bare_ionisation_energy_eV": 6.51, "bare_electron_affinity_eV": 1.51}, "fit": "2 cells of LaTaO₄(001) on 3 of MnS(100), with [100] along [01-1], in 79.4 Å² and 204 atoms; the film is strained by −1.7% and −4.7% in the plane and +2.9% along its normal", "values": {"valence_offset_eV": -2.74, "conduction_offset_eV": -0.57, "work_of_separation_J_per_m2": 0.85, "shortest_distance_across_A": 2.05, "interface_dipole_eV": -1.56, "alignment": "staggered (type II), with the lower conduction edge in LaTaO₄ and the higher valence edge in MnS"}, "standard_errors": {}, "definitions": {"valence_offset_eV": "The film's valence edge less the substrate's.", "conduction_offset_eV": "The film's conduction edge less the substrate's.", "work_of_separation_J_per_m2": "The energy to part the interface into two relaxed slabs, with the film still strained.", "shortest_distance_across_A": "The shortest distance between an atom of the substrate and one of the film.", "interface_dipole_eV": "How far joining raises the film's levels against the substrate's, from where a common vacuum level puts them."}, "search": ["the learned potential PET-MAD, with D3's dispersion, relaxed 32 placings, and has a work of separation of 0.89 J/m² for this one", "MnS ends, before relaxing and in one cell of its face, in Mn₂S₂, Mn₂S₂ at 2.6 Å", "LaTaO₄ ends, before relaxing and in one cell of its face, in O, La at 0.3 Å, O₂ at 0.8 Å, TaO at 1.2 Å", "the potential has no spin, and was given Mg in place of Mn"], "other_endings": [], "bonding": "shortest distance across 2.05 Å (O–Mn, the film's atom first); contacts within 1.17 times their covalent radii and 0.7 Å of both atoms' shortest: O–Mn 6.3 per nm² at 2.05–2.19 Å, La–S 3.8 per nm² at 2.77–3.33 Å, Ta–S 2.5 per nm² at 2.79–2.87 Å, La–Mn 1.3 per nm² at 3.38 Å", "magnetism": ["bulk MnS is antiferromagnetic, with 4.3 µB on Mn, which came lowest from 3 collinear starts in VASP's r²SCAN before it was relaxed, by 76 meV for each magnetic atom; longer and non-collinear orders weren't tried, and the real crystal's may differ", "in our DFT code's spheres, which differ from VASP's, its magnetic atoms nearest the interface have 4.0 to 4.1 µB on Mn, against 4.3 µB on Mn at the bare face; inside the slab they have 4.2 to 4.3 µB on Mn", "MnS's cells are counted as magnetic ones, and its slab's moments needn't cancel", "with spins started as in the bulk, the joined cell has 0.0 µB, and its parts 0.0"], "moments_of_the_structures_atoms_bohr_magnetons": [4.29, 0.03, -4.29, -0.03, 4.3, -0.01, -4.3, 0.01, 4.29, 0.0, -4.29, -0.0, 4.28, -0.0, -4.29, 0.0, 4.28, -0.0, -4.23, -0.01, 4.24, 0.01, -4.2, -0.0, 4.01, -0.01, -4.2, 0.03, 4.29, 0.03, -4.29, -0.03, 4.3, -0.01, -4.3, 0.01, 4.29, 0.0, -4.29, -0.0, 4.28, -0.0, -4.29, -0.0, 4.26, -0.0, -4.3, -0.0, 4.24, -0.01, -4.25, 0.02, 4.01, -0.0, -4.0, 0.03, 4.29, 0.03, -4.29, -0.03, 4.3, -0.01, -4.3, 0.01, 4.29, 0.0, -4.29, -0.0, 4.28, -0.0, -4.29, -0.0, 4.29, -0.0, -4.29, 0.0, 4.3, -0.01, -4.23, 0.01, 4.07, 0.01, -4.06, 0.03, 0.0, -0.0, 0.0, 0.0, -0.0, 0.0, 0.0, -0.0, 0.0, 0.0, -0.0, 0.0, 0.0, -0.0, 0.0, 0.0, -0.0, 0.0, 0.0, -0.0, 0.0, 0.0, 0.0, 0.0, 0.0, 0.0, 0.0, -0.0, 0.0, 0.0, -0.0, -0.0, 0.0, 0.0, 0.0, 0.0, 0.0, -0.0, 0.0, -0.0, 0.0, 0.0, -0.0, -0.0, -0.0, -0.0, 0.0, 0.0, -0.0, -0.0, 0.0, 0.0, 0.01, -0.0, -0.0, -0.01, -0.03, -0.02, 0.0, 0.02, 0.0, -0.0, 0.0, -0.0, -0.0, 0.0, 0.0, -0.0, 0.0, 0.0, -0.0, 0.0, 0.0, -0.0, 0.0, 0.0, -0.0, 0.0, 0.0, -0.0, 0.0, 0.0, -0.0, 0.0, 0.0, 0.0, -0.0, -0.0, 0.0, -0.0, 0.0, 0.0, 0.0, -0.0, -0.0, 0.0, 0.0, -0.0, 0.0, -0.0, 0.0, 0.0, -0.0, -0.0, -0.0, -0.0, 0.0, 0.0, -0.0, -0.0, 0.0, 0.0, 0.01, 0.0, 0.0, -0.0, -0.04, -0.02, 0.01, 0.03], "structure": {"cell_A": [[0.0, 7.261, 0.0], [-10.938, 0.0, 0.0], [0.0, 0.0, 50.4]], "symbols": "Mn S Mn S Mn S Mn S Mn S Mn S Mn S Mn S Mn S Mn S Mn S Mn S Mn S Mn S Mn S Mn S Mn S Mn S Mn S Mn S Mn S Mn S Mn S Mn S Mn S Mn S Mn S Mn S Mn S Mn S Mn S Mn S Mn S Mn S Mn S Mn S Mn S Mn S Mn S Mn S Mn S Mn S O La O O Ta O O Ta O O La O O La O O Ta O O Ta O O La O O La O O Ta O O Ta O O La O O La O O Ta O O Ta O O La O O La O O Ta O O Ta O O La O O La O O Ta O O Ta O O La O O La O O Ta O O Ta O O La O O La O O Ta O O Ta O O La O O La O O Ta O O Ta O O La O O La O O Ta O O Ta O O La O", "substrate_atoms": 84, "positions_from_the_learned_potential_A": [[-7.29, 3.57, 7.15], [-5.47, 5.38, 6.96], [-7.29, 7.2, 7.15], [-5.47, 1.75, 6.96], [-5.47, 5.38, 9.58], [-7.29, 7.2, 9.67], [-5.47, 1.75, 9.58], [-7.29, 3.57, 9.67], [-7.29, 7.2, 12.24], [-5.47, 1.75, 12.24], [-7.29, 3.57, 12.24], [-5.47, 5.38, 12.24], [-5.47, 1.77, 14.81], [-7.29, 3.58, 14.81], [-5.47, 5.4, 14.81], [-7.29, 7.21, 14.81], [-7.29, 3.6, 17.39], [-5.47, 5.41, 17.39], [-7.29, 7.23, 17.39], [-5.47, 1.78, 17.39], [-5.41, 5.35, 19.98], [-7.23, 7.24, 19.89], [-5.41, 1.84, 19.88], [-7.27, 3.56, 19.98], [-7.44, 0.13, 22.23], [-5.69, 1.63, 23.22], [-7.42, 3.54, 22.64], [-5.48, 5.25, 22.49], [-3.65, 3.57, 7.15], [-1.82, 5.38, 6.96], [-3.65, 7.2, 7.15], [-1.82, 1.75, 6.96], [-1.82, 5.38, 9.58], [-3.65, 7.2, 9.67], [-1.82, 1.75, 9.58], [-3.65, 3.57, 9.67], [-3.65, 7.2, 12.24], [-1.82, 1.75, 12.24], [-3.65, 3.57, 12.24], [-1.82, 5.38, 12.24], [-1.82, 1.77, 14.81], [-3.65, 3.58, 14.81], [-1.82, 5.4, 14.81], [-3.65, 7.21, 14.81], [-3.65, 3.6, 17.39], [-1.82, 5.41, 17.39], [-3.65, 7.23, 17.39], [-1.82, 1.78, 17.39], [-1.84, 5.39, 20.0], [-3.65, 0.03, 20.17], [-1.83, 1.82, 19.93], [-3.63, 3.57, 19.96], [-3.72, 7.15, 22.82], [-1.73, 1.64, 23.29], [-3.99, 3.55, 23.79], [-1.8, 5.33, 22.51], [-0.0, 3.57, 7.15], [-9.12, 5.38, 6.96], [-0.0, 7.2, 7.15], [-9.12, 1.75, 6.96], [-9.12, 5.38, 9.58], [-0.0, 7.2, 9.67], [-9.12, 1.75, 9.58], [-0.0, 3.57, 9.67], [-10.94, 7.2, 12.24], [-9.12, 1.75, 12.24], [-10.94, 3.57, 12.24], [-9.12, 5.38, 12.24], [-9.12, 1.77, 14.81], [-10.94, 3.58, 14.81], [-9.12, 5.4, 14.81], [-10.94, 7.21, 14.81], [-10.94, 3.6, 17.39], [-9.12, 5.41, 17.39], [-10.94, 7.23, 17.39], [-9.12, 1.78, 17.39], [-9.13, 5.39, 20.01], [-0.04, 7.24, 20.02], [-9.17, 1.83, 19.95], [-0.03, 3.6, 20.02], [-10.77, 0.01, 22.65], [-9.16, 1.85, 22.47], [-10.87, 3.6, 22.91], [-9.0, 5.48, 22.56], [-1.8, 5.93, 43.44], [-9.41, 7.1, 43.1], [-10.79, 1.95, 42.79], [-8.26, 1.74, 42.64], [-9.51, 3.09, 42.07], [-10.33, 4.76, 42.53], [-2.22, 3.87, 41.44], [-1.26, 5.49, 41.74], [-10.89, 6.91, 41.28], [-2.64, 6.69, 41.11], [-1.27, 1.56, 40.72], [-10.05, 2.83, 40.31], [-0.9, 5.14, 39.47], [-9.58, 6.23, 39.24], [-8.2, 1.21, 38.85], [-10.83, 0.87, 38.67], [-9.59, 2.34, 38.24], [-8.65, 4.02, 38.34], [-0.43, 3.08, 37.6], [-1.38, 4.75, 37.68], [-2.62, 6.23, 37.29], [-10.94, 5.91, 37.11], [-1.38, 0.86, 36.7], [-9.1, 2.02, 36.43], [-1.73, 4.34, 35.58], [-9.44, 5.51, 35.3], [-10.82, 0.45, 34.9], [-8.2, 0.14, 34.71], [-9.45, 1.61, 34.33], [-10.4, 3.29, 34.41], [-2.19, 2.34, 33.67], [-1.24, 4.02, 33.74], [-10.94, 5.49, 33.36], [-2.62, 5.18, 33.18], [-1.24, 0.13, 32.77], [-9.93, 1.29, 32.49], [-0.89, 3.6, 31.65], [-9.59, 4.77, 31.37], [-8.21, 6.97, 30.96], [-10.83, 6.66, 30.78], [-9.58, 0.87, 30.39], [-8.63, 2.55, 30.47], [-0.44, 1.6, 29.72], [-1.35, 3.3, 29.8], [-2.59, 4.75, 29.49], [-10.85, 4.4, 29.26], [-1.34, 6.65, 28.84], [-9.1, 0.49, 28.58], [-1.63, 3.03, 27.64], [-9.49, 4.02, 27.31], [-10.79, 6.1, 27.05], [-8.22, 5.89, 26.74], [-9.51, 0.14, 26.36], [-10.4, 1.82, 26.65], [-2.05, 0.75, 26.26], [-1.27, 2.46, 25.8], [-0.05, 3.78, 25.04], [-2.71, 3.61, 25.33], [-1.39, 5.83, 25.16], [-10.3, 7.12, 24.71], [-7.27, 5.93, 43.44], [-3.94, 7.1, 43.1], [-5.32, 1.95, 42.79], [-2.79, 1.74, 42.64], [-4.04, 3.09, 42.07], [-4.86, 4.76, 42.53], [-7.69, 3.87, 41.44], [-6.73, 5.49, 41.74], [-5.42, 6.91, 41.28], [-8.11, 6.69, 41.11], [-6.73, 1.56, 40.72], [-4.58, 2.83, 40.31], [-6.37, 5.14, 39.47], [-4.11, 6.23, 39.24], [-2.73, 1.21, 38.85], [-5.36, 0.87, 38.67], [-4.12, 2.34, 38.24], [-3.18, 4.02, 38.34], [-5.9, 3.08, 37.6], [-6.85, 4.75, 37.68], [-8.09, 6.23, 37.29], [-5.47, 5.91, 37.11], [-6.85, 0.86, 36.7], [-3.63, 2.02, 36.43], [-7.2, 4.34, 35.58], [-3.97, 5.51, 35.3], [-5.35, 0.45, 34.9], [-2.73, 0.14, 34.71], [-3.98, 1.61, 34.33], [-4.93, 3.29, 34.41], [-7.66, 2.34, 33.67], [-6.71, 4.02, 33.74], [-5.47, 5.49, 33.36], [-8.09, 5.18, 33.18], [-6.71, 0.13, 32.77], [-4.46, 1.29, 32.49], [-6.36, 3.6, 31.65], [-4.12, 4.77, 31.37], [-2.74, 6.97, 30.96], [-5.36, 6.66, 30.78], [-4.11, 0.87, 30.39], [-3.17, 2.55, 30.47], [-5.91, 1.61, 29.64], [-6.85, 3.28, 29.83], [-8.1, 4.71, 29.35], [-5.46, 4.42, 29.27], [-6.89, 6.62, 28.82], [-3.59, 0.56, 28.59], [-7.2, 2.95, 27.52], [-3.98, 3.86, 27.47], [-5.37, 6.13, 27.06], [-2.75, 5.76, 27.08], [-3.91, 0.03, 26.59], [-4.98, 1.62, 26.53], [-7.73, 0.85, 25.66], [-6.66, 2.48, 25.76], [-5.3, 3.89, 25.42], [-7.77, 3.67, 24.83], [-6.58, 5.84, 25.03], [-3.96, 6.75, 24.79]], "relaxed_positions_A": [[-7.29, 3.57, 7.15], [-5.47, 5.38, 6.96], [-7.29, 7.2, 7.15], [-5.47, 1.75, 6.96], [-5.47, 5.38, 9.58], [-7.29, 7.2, 9.67], [-5.47, 1.75, 9.58], [-7.29, 3.57, 9.67], [-7.29, 7.2, 12.24], [-5.47, 1.75, 12.24], [-7.29, 3.57, 12.24], [-5.47, 5.38, 12.24], [-5.47, 1.77, 14.81], [-7.29, 3.58, 14.81], [-5.47, 5.4, 14.81], [-7.29, 7.21, 14.81], [-7.29, 3.6, 17.39], [-5.47, 5.41, 17.39], [-7.29, 7.23, 17.39], [-5.47, 1.78, 17.39], [-5.39, 5.34, 19.99], [-7.2, 7.25, 19.88], [-5.4, 1.84, 19.85], [-7.26, 3.56, 19.95], [-7.48, 0.28, 22.17], [-5.74, 1.61, 23.25], [-7.38, 3.55, 22.54], [-5.37, 5.15, 22.46], [-3.65, 3.57, 7.15], [-1.82, 5.38, 6.96], [-3.65, 7.2, 7.15], [-1.82, 1.75, 6.96], [-1.82, 5.38, 9.58], [-3.65, 7.2, 9.67], [-1.82, 1.75, 9.58], [-3.65, 3.57, 9.67], [-3.65, 7.2, 12.24], [-1.82, 1.75, 12.24], [-3.65, 3.57, 12.24], [-1.82, 5.38, 12.24], [-1.82, 1.77, 14.81], [-3.65, 3.58, 14.81], [-1.82, 5.4, 14.81], [-3.65, 7.21, 14.81], [-3.65, 3.6, 17.39], [-1.82, 5.41, 17.39], [-3.65, 7.23, 17.39], [-1.82, 1.78, 17.39], [-1.84, 5.4, 19.97], [-3.65, 0.05, 20.17], [-1.82, 1.82, 19.93], [-3.61, 3.55, 19.91], [-3.71, 7.17, 22.75], [-1.72, 1.62, 23.25], [-4.02, 3.51, 23.73], [-1.73, 5.32, 22.43], [-0.0, 3.57, 7.15], [-9.12, 5.38, 6.96], [-0.0, 7.2, 7.15], [-9.12, 1.75, 6.96], [-9.12, 5.38, 9.58], [-0.0, 7.2, 9.67], [-9.12, 1.75, 9.58], [-0.0, 3.57, 9.67], [-10.94, 7.2, 12.24], [-9.12, 1.75, 12.24], [-10.94, 3.57, 12.24], [-9.12, 5.38, 12.24], [-9.12, 1.77, 14.81], [-10.94, 3.58, 14.81], [-9.12, 5.4, 14.81], [-10.94, 7.21, 14.81], [-10.94, 3.6, 17.39], [-9.12, 5.41, 17.39], [-10.94, 7.23, 17.39], [-9.12, 1.78, 17.39], [-9.13, 5.37, 20.01], [-0.02, 7.25, 20.0], [-9.17, 1.83, 19.94], [-0.01, 3.6, 19.97], [-10.79, 0.02, 22.59], [-9.19, 1.92, 22.45], [-10.94, 3.58, 22.93], [-8.87, 5.55, 22.53], [-1.81, 5.93, 43.44], [-9.43, 7.09, 43.11], [-10.81, 1.94, 42.79], [-8.27, 1.73, 42.65], [-9.53, 3.08, 42.08], [-10.34, 4.76, 42.54], [-2.23, 3.86, 41.44], [-1.27, 5.48, 41.75], [-10.91, 6.91, 41.29], [-2.66, 6.68, 41.12], [-1.28, 1.55, 40.73], [-10.06, 2.82, 40.32], [-0.91, 5.14, 39.48], [-9.6, 6.22, 39.24], [-8.22, 1.21, 38.86], [-10.84, 0.87, 38.68], [-9.61, 2.34, 38.25], [-8.67, 4.01, 38.34], [-0.44, 3.07, 37.61], [-1.39, 4.75, 37.68], [-2.64, 6.23, 37.3], [-10.95, 5.91, 37.12], [-1.4, 0.85, 36.71], [-9.11, 2.02, 36.43], [-1.74, 4.34, 35.59], [-9.45, 5.5, 35.31], [-10.83, 0.44, 34.9], [-8.21, 0.13, 34.72], [-9.46, 1.61, 34.34], [-10.41, 3.28, 34.42], [-2.21, 2.34, 33.67], [-1.26, 4.01, 33.75], [-10.95, 5.49, 33.37], [-2.64, 5.17, 33.19], [-1.25, 0.12, 32.78], [-9.95, 1.28, 32.5], [-0.91, 3.6, 31.66], [-9.6, 4.76, 31.38], [-8.22, 6.97, 30.97], [-10.84, 6.65, 30.79], [-9.6, 0.87, 30.4], [-8.65, 2.54, 30.48], [-0.46, 1.59, 29.73], [-1.36, 3.3, 29.82], [-2.61, 4.74, 29.49], [-10.87, 4.39, 29.26], [-1.36, 6.64, 28.85], [-9.11, 0.5, 28.58], [-1.66, 3.02, 27.66], [-9.47, 4.04, 27.31], [-10.81, 6.12, 27.04], [-8.22, 5.91, 26.74], [-9.51, 0.14, 26.37], [-10.4, 1.83, 26.63], [-2.05, 0.76, 26.23], [-1.28, 2.48, 25.86], [-0.07, 3.82, 25.07], [-2.72, 3.61, 25.32], [-1.4, 5.86, 25.13], [-10.27, 7.11, 24.71], [-7.28, 5.93, 43.44], [-3.96, 7.09, 43.11], [-5.34, 1.94, 42.79], [-2.8, 1.73, 42.65], [-4.06, 3.08, 42.08], [-4.87, 4.76, 42.54], [-7.7, 3.86, 41.44], [-6.74, 5.48, 41.75], [-5.44, 6.91, 41.29], [-8.13, 6.68, 41.12], [-6.75, 1.55, 40.73], [-4.6, 2.82, 40.32], [-6.38, 5.14, 39.48], [-4.13, 6.22, 39.24], [-2.75, 1.21, 38.86], [-5.37, 0.87, 38.68], [-4.14, 2.34, 38.25], [-3.2, 4.01, 38.34], [-5.91, 3.07, 37.61], [-6.86, 4.75, 37.68], [-8.11, 6.23, 37.3], [-5.48, 5.91, 37.12], [-6.87, 0.85, 36.71], [-3.64, 2.02, 36.43], [-7.21, 4.34, 35.59], [-3.98, 5.5, 35.31], [-5.37, 0.44, 34.9], [-2.74, 0.13, 34.72], [-3.99, 1.61, 34.34], [-4.94, 3.28, 34.42], [-7.68, 2.34, 33.67], [-6.73, 4.01, 33.75], [-5.48, 5.49, 33.37], [-8.11, 5.17, 33.19], [-6.72, 0.12, 32.78], [-4.48, 1.28, 32.5], [-6.38, 3.6, 31.66], [-4.14, 4.76, 31.38], [-2.75, 6.97, 30.97], [-5.37, 6.65, 30.79], [-4.13, 0.87, 30.4], [-3.18, 2.54, 30.48], [-5.93, 1.6, 29.67], [-6.87, 3.27, 29.83], [-8.12, 4.71, 29.36], [-5.47, 4.42, 29.28], [-6.9, 6.62, 28.83], [-3.61, 0.56, 28.59], [-7.2, 2.91, 27.58], [-4.01, 3.89, 27.47], [-5.39, 6.15, 27.03], [-2.76, 5.77, 27.05], [-3.93, 0.04, 26.58], [-4.97, 1.65, 26.51], [-7.73, 0.86, 25.67], [-6.7, 2.5, 25.8], [-5.35, 3.9, 25.41], [-7.87, 3.69, 24.97], [-6.62, 5.85, 24.97], [-3.97, 6.76, 24.77]], "largest_force_eV_per_A": 0.071}, "notes_on_the_results": {"warnings": ["In the slab of LaTaO₄, the elements' potentials have shifted from the bulk's by amounts that differ by 0.39 eV, and their mean places its edges.", "The joined cell has rearranged, moving an atom of Mn in MnS by 1.3 Å, and another search could end elsewhere."]}, "run_times": ["structure search with the learned potential PET-MAD and D3 (204 atoms): 352 s on 16 vCPUs (AMD EPYC).", "r²SCAN+rVV10 potentials and edges of a bulk crystal in our DFT code, 2 runs (4 to 24 atoms): 8 s each on 16 vCPUs (AMD EPYC).", "HSE06 band edges of a bulk crystal in our DFT code (4 atoms): 10 s on 16 vCPUs (Intel Xeon).", "HSE06 band edges of a bulk crystal in our DFT code (24 atoms): 14 s on 60 vCPUs (AMD EPYC).", "r²SCAN+rVV10 relaxation of a slab in our DFT code, 3 runs (84 to 204 atoms): 65 to 1,458 s each on 16 vCPUs (AMD EPYC, Intel Xeon).", "r²SCAN+rVV10 single point of a slab in our DFT code (204 atoms): 290 s on 60 vCPUs (AMD EPYC).", "r²SCAN+rVV10 single point of a slab in our DFT code, 2 runs (84 to 120 atoms): 50 to 95 s each on 16 vCPUs (AMD EPYC, Intel Xeon)."]}